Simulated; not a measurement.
{"solid": "Pd15P2", "about": "A crystal that was calculated as a possible film or rival in conductors' atomic layer deposition. It may be unstable, or no solid at these temperatures. It was relaxed from a database's structure, with no shaking. No other forms were searched, so this needn't be the lowest or the usual one.", "method": "Plane-wave PAW DFT, with no Hubbard U or spin–orbit coupling. rev-vdW-DF2 made the structures, and the other functionals are single points on those. Each energy had a search for lower electronic states, and is extrapolated to no smearing. optB88-vdW is close kin to rev-vdW-DF2, so their agreement shows little, and RPBE has no dispersion, which leaves layered and molecular crystals strained or unbound. Every functional's thermal terms come from rev-vdW-DF2's harmonic phonons (by phonopy), at a fixed volume, with no electronic, magnetic or configurational entropy. Melting, sublimation and other changes of phase are ignored.", "lab_check": "This sort of solid hasn't been checked against measurements here.", "formation_in_eV_an_atom": {"from": "solid Pd and black phosphorus", "static_energy": {"rev-vdW-DF2": -0.245, "r²SCAN+rVV10": -0.266, "optB88-vdW": -0.231, "RPBE": -0.261}, "agreement_on_that": "The methods agree on the sign, and range over 0.04 eV an atom, or 14% of their mean.", "enthalpy_at_298_K": {"rev-vdW-DF2": -0.245, "r²SCAN+rVV10": -0.266, "optB88-vdW": -0.231, "RPBE": -0.261}, "free_energy_at_200_°C": {"rev-vdW-DF2": -0.255, "r²SCAN+rVV10": -0.277, "optB88-vdW": -0.242, "RPBE": -0.271}, "free_energy_at_300_°C": {"rev-vdW-DF2": -0.257, "r²SCAN+rVV10": -0.279, "optB88-vdW": -0.244, "RPBE": -0.274}, "free_energy_at_400_°C": {"rev-vdW-DF2": -0.26, "r²SCAN+rVV10": -0.281, "optB88-vdW": -0.246, "RPBE": -0.276}}, "in_rev-vdW-DF2": {"space_group": "R-3 (148)", "volume_in_Å³_an_atom": 15.02, "shortest_distances_in_Å": {"Pd–Pd": 2.667, "P–Pd": 2.263}, "structure": {"cell": {"a_Å": 7.065, "b_Å": 7.065, "c_Å": 7.065, "alpha": 61.045, "beta": 61.045, "gamma": 61.045}, "fractional_positions": "P 0.7153 0.7153 0.7153; P 0.2847 0.2847 0.2847; Pd 0.1549 0.6351 0.3184; Pd 0.6351 0.3184 0.1549; Pd 0.3184 0.1549 0.6351; Pd 0.8451 0.3649 0.6816; Pd 0.3649 0.6816 0.8451; Pd 0.6816 0.8451 0.3649; Pd 0.2256 0.9446 0.4423; Pd 0.9446 0.4423 0.2256; Pd 0.4423 0.2256 0.9446; Pd 0.7744 0.0554 0.5577; Pd 0.0554 0.5577 0.7744; Pd 0.5577 0.7744 0.0554; Pd 0.9205 0.9205 0.9205; Pd 0.0795 0.0795 0.0795; Pd 0.5000 0.5000 0.5000"}, "phonons": {"atoms_in_the_supercell": 68, "highest_in_cm⁻¹_with_no_LO–TO_splitting": 391, "zero_point_energy_in_eV_an_atom": 0.029, "entropy_at_298_K_in_J/K_a_mole_of_formula_units": 626.3}}, "doubts": ["All four functionals make solid Pd a weak ferromagnet, which the real metal isn't. The energies of formation count from that state."], "run_times": ["rev-vdW-DF2 relaxation of a crystal (17 atoms): 31 s on 16 vCPUs (Intel Xeon).", "rev-vdW-DF2 single point, with a search for lower electronic states (17 atoms): 81 s on 16 vCPUs (AMD EPYC).", "r²SCAN+rVV10 single point, with a search for lower electronic states (17 atoms): 150 s on 16 vCPUs (Intel Xeon).", "optB88-vdW single point, with a search for lower electronic states (17 atoms): 34 s on 16 vCPUs (AMD EPYC).", "RPBE single point, with a search for lower electronic states (17 atoms): 36 s on 16 vCPUs (AMD EPYC).", "rev-vdW-DF2 forces for phonopy's finite displacements, in the DFT code (68 atoms): 1,345 s on 16 vCPUs (AMD EPYC)."]}